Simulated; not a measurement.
{"interface": "coincidence interface of NiAl(110) with bcc Ta(110)", "series": ["Clean interfaces of NiAl(110) with liners and caps", "Clean interfaces of conductors with bcc Ta(110)"], "method": "Plane-wave PAW r²SCAN in our DFT code, at 0 K, with a smooth cutoff centred on 480 eV. The cell is a superlattice of 132 atoms and 70 Å², with no vacuum. The wire, NiAl, has its own lattice, and its partner is strained to fit. The atoms and the period were relaxed with 3×3 k-points in the plane and 0.25 eV of Gaussian smearing. The works are from single points with 5×5 k-points and 0.2 eV, extrapolated to no smearing, each with a search for lower electronic states, magnetic ones included. The superlattice's k-points are staggered along z on purpose, for which our DFT code can warn of an asymmetric mesh. A parted cell has 13 Å of vacuum and a dipole correction, and was shaken and relaxed, with the atoms at the superlattice's second interface held. No reconstruction of a bare face was searched for. r²SCAN+rVV10, PBEsol and RPBE are single points on those structures, scaled to their own volumes of NiAl.", "search": "The learned potentials PET-MAD-XS and PET-MAD proposed forms of a slab, in three independent searches. They made 120 relaxations and 192 short anneals, over translations of one crystal and over the number of NiAl formula units at the interface. DFT's low forms then had 8 anneals of 20 ps on another learned potential. The orientation and the partner's termination were chosen, and not searched. The interface was kept sharp, so mixing and reaction weren't tried. The wire's termination was chosen too, and it kept its formula, though a real interface may be richer in one of its elements. r²SCAN relaxed 10 of the forms. The lowest (on the finer mesh, where several were close), or a more symmetric one within 0.03 eV of it, was closed into the superlattice, whose second interface is as cut. That was relaxed again when shaken. Nothing there was over 0.05 eV lower.", "known_errors": "On the same structures of nine interfaces with small repeats and no magnetic metal, two of them with compound wires, VASP's r²SCAN (with rVV10 for one), on other k-points, gave works of separation within 0.05 J/m², and within 1.4%, of our DFT code's. In 12 interfaces with elemental wires that were drawn at random, and in five on SiO2, further anneals of twice the length, from another seed, found no form over 0.05 eV lower. No conductor's thickness was tested. A real liner is often amorphous, off its formula, oxidised or mixed with the wire, and a small cell has no widely spaced misfit dislocations.", "lab_check": "This sort missed its lab check, of works of adhesion. Differences between pairs were off by 1.35 J/m², or 143% of their measured size. Ours was the weakest of the one to three interfaces that we calculated for a pair. Those are at 0 K, and their bare faces can be far more reactive than real ones, while most measurements were made hot.", "works": {"about": "The work of adhesion parts the two materials, and leaves a perfect face of NiAl, for which any atoms come from or go to its bulk. Where the interface had moved the partner's atoms far, its face was also relaxed as cut, and the lower one counts. The work of separation leaves each face with the atoms that it had at the interface, in the nearest minimum, which needn't be their lowest. The last work parts the wire itself, and leaves its 12 nearest atoms in the cell on the partner, in the nearest minimum.", "work_of_adhesion_J_m2": {"r²SCAN": 3.85, "r²SCAN+rVV10": 4.36, "PBEsol": 3.88, "RPBE": 3.24}, "work_of_separation_J_m2": {"r²SCAN": 3.84, "r²SCAN+rVV10": 4.36, "PBEsol": 3.88, "RPBE": 3.23}, "work_of_parting_within_the_wire_J_m2": {"r²SCAN": 3.53, "r²SCAN+rVV10": 4.0, "PBEsol": 3.6, "RPBE": 2.87}, "weaker_cut_by_the_works_of_separation_and_of_parting": {"within the wire": ["r²SCAN", "r²SCAN+rVV10", "PBEsol", "RPBE"]}}, "r²SCAN": {"surface_cells_of_wire_and_partner": [2, 3], "angle_between_their_shortest_lattice_vectors_deg": 0.0, "wire_strain_percent": 0, "partner_principal_strains_percent": [0.1, 0.1], "wire_thickness_A": 16.5, "partner_thickness_A": 9.3, "wire_atoms_in_a_full_layer": 12, "wire_atoms_added_at_the_interface": 12, "wires_outer_layers": [{"atoms": 12, "spacing_from_the_partners_first_layer_A": 2.31}], "pairs_across_the_interface": {"Al-Ta": {"shortest_A": 2.77, "within_3.49_A": {"pairs_per_nm2": 25.9, "mean_A": 2.9}}, "Ni-Ta": {"shortest_A": 2.67, "within_3.53_A": {"pairs_per_nm2": 25.9, "mean_A": 2.96}}}, "layers": {"the wire's first layer": {"Al": {"atoms": 6, "bader_charge_e": 1.56, "range_of_heights_A": 0.0}, "Ni": {"atoms": 6, "bader_charge_e": -1.74, "range_of_heights_A": 0.03}}, "the partner's first layer": {"Ta": {"atoms": 9, "bader_charge_e": 0.11, "range_of_heights_A": 0.07}}, "the wire's middle": {"Al": {"atoms": 12, "bader_charge_e": 1.94}, "Ni": {"atoms": 12, "bader_charge_e": -1.94}}, "the partner's middle": {"Ta": {"atoms": 18, "bader_charge_e": 0.06}}}, "work_functions_of_the_bare_faces_eV": {"wire": 4.84, "partner, as strained": 4.84}, "with_more_or_fewer_of_the_wires_atoms": {"about": "These are on the relaxations' mesh, with atoms taken from or given to bulk NiAl. The search's slabs have only about 8 Å of the wire, with a free face, and could slide and rebuild.", "lowest_slab_found_by_atoms_added_eV": {"-2": 2.47, "0": 0.11, "+2": 3.1, "+12": 0.0, "+14": 3.1}}}, "structure": {"about": "The superlattice's repeat, relaxed in r²SCAN, in Å. The interface is at z = 12.91, with the wire below it, and x is the wire's [001].", "cell": [[2.864, 0.0, 0.0], [0.0, 8.099, 0.0], [1.908, 0.719, 25.813]], "atoms": ["Ni 2.611 7.753 1.606", "Al 1.182 5.729 1.615", "Ni 2.611 3.703 1.617", "Al 1.177 1.678 1.618", "Al 1.179 7.757 3.635", "Ni 2.611 5.736 3.638", "Al 1.179 3.708 3.642", "Ni 2.610 1.680 3.648", "Ni 2.611 7.767 5.658", "Al 1.179 5.738 5.664", "Ni 2.610 3.710 5.668", "Al 1.178 1.689 5.672", "Al 1.181 7.768 7.688", "Ni 2.610 5.743 7.690", "Al 1.175 3.718 7.692", "Ni 2.610 1.693 7.701", "Ni 2.620 7.794 9.714", "Al 1.178 5.748 9.716", "Ni 2.599 3.699 9.717", "Al 1.177 1.696 9.737", "Al 1.139 3.759 11.730", "Al 1.216 7.743 11.730", "Ni 2.609 5.750 11.760", "Ni 2.607 1.702 11.788", "Ta 1.176 5.760 14.016", "Ta 2.462 3.125 14.083", "Ta 2.764 8.391 14.085", "Ta 4.059 1.702 16.379", "Ta 3.120 4.425 16.416", "Ta 2.086 7.096 16.428", "Ta 2.180 3.068 18.692", "Ta 4.009 5.739 18.704", "Ta 3.070 8.462 18.741", "Ta 4.364 1.773 21.035", "Ta 1.804 7.039 21.037", "Ta 3.089 4.404 21.104", "Ni 4.522 8.462 23.332", "Ni 4.520 4.415 23.360", "Al 3.049 2.422 23.390", "Al 3.127 6.406 23.390", "Al 3.089 8.468 25.383", "Ni 4.530 6.466 25.403", "Al 3.088 4.417 25.404", "Ni 4.510 2.370 25.406"]}, "run_times": ["search for the interface's forms with the learned potentials PET-MAD-XS and PET-MAD, 3 runs (84 atoms): 355 to 1,098 s each on 16 vCPUs (AMD EPYC).", "r²SCAN relaxation of a bulk crystal, in our DFT code, 2 runs (2 atoms): 6 to 10 s each on 8 vCPUs (AMD EPYC).", "r²SCAN relaxation, in our DFT code, 4 runs (82 to 86 atoms): 66 to 126 s each on 16 vCPUs (AMD EPYC).", "r²SCAN relaxation, in our DFT code, 11 runs (84 to 132 atoms): 12 to 19 s each on one H200.", "anneals by molecular dynamics, and relaxations with a learned potential, and not DFT, 2 runs (84 to 96 atoms): 324 to 382 s each on one shared H100.", "r²SCAN single point, in our DFT code, 5 runs (84 to 132 atoms): 11 to 90 s each on one H200.", "search for the second interface's translation with the learned potential PET-MAD (132 atoms): 36 s on 8 vCPUs (AMD EPYC).", "r²SCAN+rVV10 relaxation of a bulk crystal, in our DFT code (2 atoms): 8 s on 8 vCPUs (AMD EPYC).", "r²SCAN+rVV10 single point, in our DFT code, 3 runs (120 to 132 atoms): 50 to 94 s each on one H200.", "PBEsol relaxation of a bulk crystal, in our DFT code (2 atoms): 7 s on 8 vCPUs (AMD EPYC).", "PBEsol single point, in our DFT code, 4 runs (120 to 132 atoms): 27 to 57 s each on one H200.", "RPBE relaxation of a bulk crystal, in our DFT code (2 atoms): 8 s on 8 vCPUs (AMD EPYC).", "RPBE single point, in our DFT code, 4 runs (120 to 132 atoms): 28 to 62 s each on one H200.", "r²SCAN relaxation, in our DFT code (132 atoms): 18 s on one H100.", "r²SCAN+rVV10 single point, in our DFT code (132 atoms): 60 s on one H100.", "r²SCAN single point, in our DFT code (120 atoms): 80 s on one H100."]}